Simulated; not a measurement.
{"series": "Adsorption of the methylaluminium chlorides on bare anatase TiO₂(101), beyond DFT", "what_changes": "the number of Cl", "about": "These values are gathered from the members' own records, and the series may have further members that aren't given here. A pair of members is compared in the methods that have both. The methods disagree on it if two put it in opposite orders, each by more than any stated margin, and it's otherwise too close to tell if one is within that margin. Signs are counted likewise. A percentage is null where the mean size is within the margin. Agreement between methods doesn't show that they're right.", "quantities": [{"quantity": "adsorption energy, in eV", "methods_and_checks": ["Plane-wave PAW DFT, with one adsorbate in a periodic slab's cell. A learned potential proposed the poses, r²SCAN+rVV10 relaxed the best, and the other functionals took its lowest structure, which they relaxed again on metals and left as it was elsewhere, so another form may be lower in them. Each value is for the lowest structure found in which the adsorbate stays whole, counted from the clean slab and the free adsorbate, and is negative for binding. A member that reacted in every start, or in effect in its lowest structure, is missing. Reactions weren't searched for and no barrier was calculated, so a member with no remark on a lower product may be only metastable too. Members can also differ in their cell, as each one's coverage shows, and unlike surfaces in their slab's thickness and in how fully they're ended. The methods beyond DFT are single points on r²SCAN+rVV10's structures. The RPA takes the whole slab and PBEsol's orbitals, and rSE adds renormalised single excitations. A CCSD(T)-corrected value is RPA+rSE's on the slab, or failing that r²SCAN+rVV10's, plus CCSD(T)'s difference from it on a capped cluster."], "members": [{"member": "AlMe3", "note": "0.9 per nm²; Al bonded to the surface's O at 1.82 Å; counted from the monomer, though its vapour can be largely dimers; in r²SCAN+rVV10 its class is unchecked against measurements; in RPA+rSE its class is unchecked against measurements", "RPA+rSE": -1.79, "RPA": -1.34, "r²SCAN+rVV10": -1.65, "rev-vdW-DF2": -1.37, "RPBE-D3": -1.37, "HSE06-D3": -1.8, "ωB97M-V": -1.59}, {"member": "AlMe2Cl", "note": "0.9 per nm²; Cl bonded to the surface's Ti at 2.57 Å; counted from the monomer, though its vapour can be largely dimers; in r²SCAN+rVV10 its class is unchecked against measurements; in RPA+rSE its class is unchecked against measurements", "RPA+rSE": -2.36, "RPA": -1.81, "r²SCAN+rVV10": -2.13, "rev-vdW-DF2": -1.81, "RPBE-D3": -1.8, "HSE06-D3": -2.24, "ωB97M-V": -2.12}, {"member": "AlCl3", "note": "0.9 per nm²; Al bonded to the surface's O at 1.77 Å; counted from the monomer, though its vapour can be largely dimers; in r²SCAN+rVV10 its class is unchecked against measurements; in RPA+rSE its class is unchecked against measurements", "RPA+rSE": -2.92, "RPA": -2.42, "r²SCAN+rVV10": -2.72, "rev-vdW-DF2": -2.36, "RPBE-D3": -2.27, "HSE06-D3": -2.86, "ωB97M-V": -2.73}], "agreement": {"margin": 0.05, "all methods": {"on_each_member's_sign": {"agree": 3, "disagree": 0}, "on_each_pair's_order": {"agree": 3, "disagree": 0}}, "RPA against RPA+rSE": {"on_each_member's_sign": {"agree": 3, "disagree": 0}, "on_each_pair's_order": {"agree": 3, "disagree": 0}, "mean_difference": 0.5, "mean_absolute_difference_as_percent_of_the_mean_size": 21.2, "mean_absolute_difference_in_changes_between_members_as_percent_of_their_mean_size": 8.8}, "r²SCAN+rVV10 against RPA+rSE": {"on_each_member's_sign": {"agree": 3, "disagree": 0}, "on_each_pair's_order": {"agree": 3, "disagree": 0}, "mean_difference": 0.19, "mean_absolute_difference_as_percent_of_the_mean_size": 8.1, "mean_absolute_difference_in_changes_between_members_as_percent_of_their_mean_size": 8.0}, "rev-vdW-DF2 against RPA+rSE": {"on_each_member's_sign": {"agree": 3, "disagree": 0}, "on_each_pair's_order": {"agree": 3, "disagree": 0}, "mean_difference": 0.51, "mean_absolute_difference_as_percent_of_the_mean_size": 21.6, "mean_absolute_difference_in_changes_between_members_as_percent_of_their_mean_size": 12.4}, "RPBE-D3 against RPA+rSE": {"on_each_member's_sign": {"agree": 3, "disagree": 0}, "on_each_pair's_order": {"agree": 3, "disagree": 0}, "mean_difference": 0.543, "mean_absolute_difference_as_percent_of_the_mean_size": 23.1, "mean_absolute_difference_in_changes_between_members_as_percent_of_their_mean_size": 20.4}, "HSE06-D3 against RPA+rSE": {"on_each_member's_sign": {"agree": 3, "disagree": 0}, "on_each_pair's_order": {"agree": 3, "disagree": 0}, "mean_difference": 0.0567, "mean_absolute_difference_as_percent_of_the_mean_size": 2.7, "mean_absolute_difference_in_changes_between_members_as_percent_of_their_mean_size": 11.5}, "ωB97M-V against RPA+rSE": {"on_each_member's_sign": {"agree": 3, "disagree": 0}, "on_each_pair's_order": {"agree": 3, "disagree": 0}, "mean_difference": 0.21, "mean_absolute_difference_as_percent_of_the_mean_size": 8.9, "mean_absolute_difference_in_changes_between_members_as_percent_of_their_mean_size": 4.4}}}]}